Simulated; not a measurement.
{"property": "binding of a point defect to a dislocation", "host": "Mo", "host_structure": "bcc", "dislocation": "1/2⟨111⟩ 71° mixed dislocation", "burgers_vector": "1/2⟨111⟩, 2.71 Å long", "line": "⟨111⟩", "glide_plane": "{110}", "defect": "interstitial He", "series": ["Interstitials at the 1/2⟨111⟩ 71° mixed dislocation in Mo, by defect", "Interstitial He at the dislocations of Mo, by dislocation", "Interstitial He at the 1/2⟨111⟩ 71° mixed dislocation in bcc elements, by host"], "definition": "The defect's energy in the perfect crystal less that at its best place found at the core, each over the same cell without it, so that a positive value means attraction. The defect is defined by the atoms added and removed, and may take any shape.", "cell": "A periodic cell of 609 atoms, 8.1 Å long along the line, has two straight dislocations of opposite sign. Each lies 22 Å from the nearest other, and the cell was strained to cancel its mean normal stresses across the line, which leaves shear stresses of up to 0.6 GPa. One dislocation takes the defect.", "method": "Plane-wave PAW DFT in our DFT code, at 0 K, with no vibrations or spin–orbit coupling. Every run has a cutoff of 330 eV (the middle of its fade, and below the program's default for many elements) and Gaussian smearing of 0.25 eV. PBEsol relaxed the structures, at its own lattice. The values in r²SCAN and RPBE are single points on those, scaled to each one's own volume. Each supercell's energy follows our DFT code's search for lower electronic states, magnetic ones included. The reference is a perfect supercell of 216 atoms with the same length along the line. Forces are under 0.02 eV/Å, with the atoms over 11 Å across the line from the defect held, on a 1×1×2 k-mesh that is shifted by a quarter step. Half-shifted meshes of 2×2×8 and 3×3×8 in the two cells, run from the same moments with no new search, change PBEsol's binding by -0.06 eV, which is added to each method's value. They also decide between places within 0.08 eV.", "search": "At the core the learned potential PET-MAD made 88 relaxations, from unlike hollows and other places and from random leaps. DFT relaxed 4 structures: the lowest of those. The perfect crystal was searched likewise, with 3 in DFT.", "known_errors": "This kind of calculation narrowly missed its check against measurements. r²SCAN gave 9 of 13 bindings within a factor of 1.5 (median error 18%), while H in Al, N in Fe, O in Ta and Ag in Al were 36 to 70% too weak. Differences between like cases had 13 of 16 signs right, but a median error of 53%, where 50% was allowed. That covers only the hosts Al, Fe, Ni, Cu, Ag, Ta and W. In a test with embedded-atom potentials, this cell bound a vacancy 9% more strongly in W and 9% more strongly in Fe than a cell over twice as wide. In 5 DFT repeats, a line at least half as long again changed the binding by 0.015 eV (3%) on average. In 11 random cases, a search twice as wide and from another seed changed none by over 0.03 eV (3%). On nine bindings in Al, Cu, Mo and W, eight of them in smaller cells, r²SCAN in VASP differed by 0.012 eV (2%) on average, and by at most 0.035 eV (9%). On 27 in Al, Nb and Ta it differed by 0.029 eV (4%) on average, and most for Fe, whose moments differed too: by 0.12 eV (14%) in Ta, and by 0.23 eV in Nb, where our DFT code found no binding. In 58 tests of r²SCAN, PBEsol and RPBE on small cells, these settings gave forces within 0.5% of those at 600 eV with the default cores.", "binding_energy_eV": {"PBEsol": 2.18, "r²SCAN": 2.2, "RPBE": 2.21}, "agreement": "All find attraction. They span 0.03 eV, or 1% of their mean size.", "structures_in_PBEsol": {"about": "Of the main states. Atoms are given in Å from the guest, with z along the line, and at the core y normal to {110}. The crystal's nearest neighbours are 2.71 Å apart. An interstitial's clean site is the six nearest atoms of the clean cell. A Löwdin charge depends on its basis, and suits only a comparison of the two places.", "clean_core": {"atoms_unlike_the_crystal's_by_common_neighbour_analysis_in_2.71_ang_of_line": {"other": 4}}, "at_the_core": {"ang_from_the_core's_middle": 1.5, "side": "away from the extra half-plane (stretched)", "clean_site's_Voronoi_volume_percent_over_the_crystal's": 6.2, "nearest_atoms": "2 Mo at 1.79–2.19 Å", "host_atoms_that_moved_over_0.3_bonds": 0, "Lowdin_charge_e": 0.17, "moment_added_to_the_cell_muB": 0.0, "atoms": ["He 0.00 0.00 0.00", "Mo -1.71 0.36 -0.37", "Mo 1.98 0.35 0.87", "Mo 1.30 -2.05 -0.74", "Mo -1.06 -2.06 1.16", "Mo 1.86 0.38 -1.92", "Mo 0.16 2.44 -1.13", "Mo -1.03 -2.04 -1.56", "Mo -1.49 0.38 2.39", "Mo 0.14 2.42 1.58", "Mo 1.26 -2.00 1.97", "Mo -1.46 0.37 -3.09", "Mo -2.68 2.57 0.56", "Mo -3.40 -1.86 0.34", "Mo 2.95 2.57 -0.10", "Mo 1.76 0.38 3.56"]}, "in_the_perfect_crystal": {"nearest_atoms": "4 Mo at 1.90–1.93 Å", "host_atoms_that_moved_over_0.3_bonds": 0, "Lowdin_charge_e": 0.23, "moment_added_to_the_cell_muB": 0.0, "atoms": ["He 0.00 0.00 0.00", "Mo 1.72 -0.60 -0.51", "Mo 0.31 1.83 0.48", "Mo -1.09 -0.60 1.47", "Mo -1.09 -0.59 -1.48", "Mo 1.57 -0.54 2.26", "Mo 0.28 -2.78 0.44", "Mo 0.29 1.68 -2.28", "Mo -2.29 1.68 -0.46", "Mo 2.85 1.67 1.35", "Mo 2.85 1.68 -1.36", "Mo 1.56 -0.55 -3.18", "Mo 0.28 1.67 3.16", "Mo 0.29 -2.77 -2.27", "Mo -2.28 -2.77 -0.45", "Mo -2.28 1.68 2.25", "Mo -3.57 -0.55 0.44"]}}, "run_times": ["PBEsol relaxation of the host alone in the dipole's cell, with a search for lower electronic states, in our DFT code (609 atoms): 175 s on one H200.", "a search of a defect's sites and shapes, with the learned potential PET-MAD, 2 runs (216 to 609 atoms): 304 to 502 s each on 16 vCPUs (AMD EPYC, Intel Xeon).", "PBEsol relaxation of the defect in the dipole's cell, with a search for lower electronic states, in our DFT code, 4 runs (610 atoms): 166 to 206 s each on one H100.", "PBEsol single point of the host alone in the dipole's cell, on a finer mesh, in our DFT code (609 atoms): 94 s on one H100.", "PBEsol single point of the defect in the dipole's cell, on a finer mesh, in our DFT code (610 atoms): 114 s on one H100.", "r²SCAN single point of the defect in the dipole's cell, with a search for lower electronic states, in our DFT code (610 atoms): 252 s on one H100.", "r²SCAN single point of the host alone in the dipole's cell, with a search for lower electronic states, in our DFT code (609 atoms): 256 s on one H100.", "RPBE single point of the defect in the dipole's cell, with a search for lower electronic states, in our DFT code (610 atoms): 143 s on one H100.", "RPBE single point of the host alone in the dipole's cell, with a search for lower electronic states, in our DFT code (609 atoms): 140 s on one H200.", "PBEsol relaxation of the host alone in the perfect supercell, with a search for lower electronic states, in our DFT code (216 atoms): 694 s on 16 vCPUs (AMD EPYC).", "PBEsol relaxation of the defect in the perfect supercell, with a search for lower electronic states, in our DFT code, 3 runs (217 atoms): 735 to 964 s each on 16 vCPUs (AMD EPYC).", "PBEsol single point of the host alone in the perfect supercell, on a finer mesh, in our DFT code (216 atoms): 24 s on one H100.", "PBEsol single point of the defect in the perfect supercell, on a finer mesh, in our DFT code (217 atoms): 26 s on one H200.", "r²SCAN single point of the defect in the perfect supercell, with a search for lower electronic states, in our DFT code (217 atoms): 1,552 s on 16 vCPUs (AMD EPYC).", "r²SCAN single point of the host alone in the perfect supercell, with a search for lower electronic states, in our DFT code (216 atoms): 1,395 s on 16 vCPUs (AMD EPYC).", "RPBE single point of the defect in the perfect supercell, with a search for lower electronic states, in our DFT code (217 atoms): 708 s on 16 vCPUs (AMD EPYC).", "RPBE single point of the host alone in the perfect supercell, with a search for lower electronic states, in our DFT code (216 atoms): 748 s on 16 vCPUs (AMD EPYC)."]}